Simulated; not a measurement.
{"subject": "Diffusion of Ru along the Σ3 (111)[1-10] symmetric tilt boundary of Rh (fcc)", "series": ["Solutes and the host's own atoms diffusing along the Σ3 (111)[1-10] symmetric tilt boundary of Rh (fcc), in which the moving element changes", "Diffusion of Ru along grain boundaries of Rh (fcc), in which the boundary changes", "Diffusion of Ru along the Σ3 (111)[1-10] symmetric tilt boundary of metals, in which the host changes"], "method": "Plane-wave PAW r²SCAN in our DFT code, at a cutoff of 450 eV, with no spin–orbit coupling, zero-point energy, tunnelling or entropy. The periodic cell has 144 sites and one defect, 9.3 Å from its images. Its size is fixed, as are the atoms at its second boundary, 13.2 Å away. The perfect crystal's cell has 108 sites, and meshes that are about as dense. A learned potential proposed the defect's forms and the hops between them, some of several atoms at once, within about 4.5 Å of the boundary. An optimiser of ours then relaxed on r²SCAN's forces the forms that might be lowest, and the forms and saddles of the lowest routes, aiming at 0.03 eV/Å, on 6 k-points and with a Gaussian smearing of 0.25 eV. Those runs had no spin. It passed by those of the host's hops that the potential, corrected by the case's DFT results, put about 0.3 eV or more under their route's top. Hops in which atoms pass from site to site in a ring round the cell were left out. Each relaxed hop was traced from end to end, in steps that move no atom by more than about 1 Å, so a short one may have no points but its ends and its top. No frequencies were calculated. Each energy is a single point on 30 k-points, with a search for lower electronic states, extrapolated from a smearing of 0.15 eV. There the program solves a few k-points and interpolates to the rest, and the search's trials take a coarser mesh. The other methods are such single points on r²SCAN's deciding structures, on 30 k-points, scaled to their own volume of Rh: PBEsol (360 eV, lengths × 0.9943) and RPBE (360 eV, lengths × 1.0142). Lengths, charges and moments are r²SCAN's. A route is a chain of hops that carries Ru on without end, at least partly along the named direction, and its migration barrier is its highest point over that defect's lowest form. A guest and its vacancy or extra atom travel together, within about half the cell's width, so routes on which they part are left out. Each activation energy counts from the lowest state in its own cell, so where the boundary binds the mover it can have a higher one than the crystal and still carry more. An activation energy adds the cost of forming that defect from the lowest state of Ru in the same cell, with the host's atoms taken from or given to the perfect crystal.", "known_errors": "In random cases without a gap, a second search, twice as hard and on another potential, changed the easiest direction's value by 0.03 eV on average (2% of the mean value), and by over 0.1 eV in 4 of 32, and the other direction's by 0.02 eV on average (1% of the mean value), and by over 0.1 eV in 3 of 32. In tests, mostly of metals' grain boundaries, a new search in a cell of about twice the area changed the easiest direction's value by 0.15 eV on average (8% of the mean value), and by over 0.1 eV in 7 of 12, and the other direction's by 0.13 eV on average (6% of the mean value), and by over 0.1 eV in 3 of 11. One ordered boundary or interface at 0 K isn't a real one, which is more disordered and has many routes.", "lab_check": "This sort missed its lab check, of activation energies in metals. Differences between guests in one metal were off by 0.41 eV, or 148% of their measured size. Differences between metals' self-diffusion were off by 0.50 eV, or 54% of their measured size. Most guests' measurements are of the triple product, which includes segregation, and were compared with the route's top over the guest in the perfect crystal. The median of three of our higher-energy boundaries stood for a polycrystal. Each was taken in its easiest direction, though a real polycrystal needs the harder ones too.", "clean_boundary": {"method": "r²SCAN", "crystal": "fcc", "sigma": 3, "disorientation_deg": 60.0, "energy_J_m2": 0.133, "excess_volume_A": 0.0, "work_of_separation_J_m2": 4.39, "roomiest_hole_radius_A": 1.9, "roomiest_hole_radius_in_the_bulk_A": 1.9, "repeat_in_coincidence_cells": 1, "found_by": "A search of 3,485 trials on interatomic potentials, ranked by the learned PET-MAD, varied the grains' slide, the boundary's number of atoms and its repeat, at the crystal's composition. r²SCAN relaxed the lowest candidates, and this is the lowest of those that ended soundly, or the simplest that ties with it."}, "doubts": ["Some of these results are doubtful; see the notes after them."], "in_the_perfect_crystal": [{"defect": "Ru on a site", "searched": {"PET-MAD": {"starts": 5, "forms": 1}, "r²SCAN": {"forms": 1}}, "forms": [{"form": "A", "Ru": {"neighbours_A": {"Rh": [2.67, 2.67, 2.67, 2.67, 2.67, 2.67, 2.67, 2.67, 2.67, 2.67, 2.67, 2.67]}, "next_atom_beyond_those_A": 3.8, "Voronoi_volume_A3": 13.5, "from_the_nearest_Rh_site_A": 0.0, "Bader_charge_e": 0.25}, "over_the_lowest_form_eV": {"r²SCAN": 0.0}}], "lowest_form_over_the_lowest_state_of_Ru_here_eV": {"r²SCAN": 0.0, "PBEsol": 0.0, "RPBE": 0.0}}, {"defect": "Ru in place of Rh, with one Rh vacancy", "searched": {"PET-MAD": {"starts": 20, "forms": 5, "paths": 11}, "r²SCAN": {"forms": 5, "paths": 1}}, "forms": [{"form": "A", "Ru": {"neighbours_A": {"Rh": [2.66, 2.66, 2.66, 2.66, 2.67, 2.67, 2.68, 2.68, 2.68, 2.68, 2.69, 2.69]}, "next_atom_beyond_those_A": 3.79, "Voronoi_volume_A3": 13.6, "from_the_nearest_Rh_site_A": 0.02, "Bader_charge_e": 0.26}, "emptiest_Rh_site_before_it_was_emptied": {"neighbours_A": {"Rh": [2.69, 2.69, 2.69, 2.69, 2.69, 2.69, 2.69, 2.69, 2.69, 2.69, 2.69, 2.69]}, "next_atom_beyond_those_A": 3.8, "Voronoi_volume_A3": 13.7}, "nearest_atom_to_that_site_now_A": 2.64, "Ru_to_that_A": 5.35, "over_the_lowest_form_eV": {"r²SCAN": 0.0}}, {"form": "B", "Ru": {"neighbours_A": {"Rh": [2.66, 2.66, 2.66, 2.66, 2.67, 2.67, 2.67, 2.67, 2.69, 2.69, 2.69, 2.69]}, "next_atom_beyond_those_A": 3.8, "Voronoi_volume_A3": 13.5, "from_the_nearest_Rh_site_A": 0.02, "Bader_charge_e": 0.23}, "emptiest_Rh_site_before_it_was_emptied": {"neighbours_A": {"Rh": [2.69, 2.69, 2.69, 2.69, 2.69, 2.69, 2.69, 2.69, 2.69, 2.69, 2.69, 2.69]}, "next_atom_beyond_those_A": 3.8, "Voronoi_volume_A3": 13.7}, "nearest_atom_to_that_site_now_A": 2.64, "Ru_to_that_A": 3.78, "over_the_lowest_form_eV": {"r²SCAN": 0.02}}, {"form": "C", "Ru": {"neighbours_A": {"Rh": [2.67, 2.67, 2.67, 2.67, 2.67, 2.67, 2.67, 2.68, 2.68, 2.68, 2.69, 2.69]}, "next_atom_beyond_those_A": 3.8, "Voronoi_volume_A3": 13.5, "from_the_nearest_Rh_site_A": 0.0, "Bader_charge_e": 0.24}, "emptiest_Rh_site_before_it_was_emptied": {"neighbours_A": {"Rh": [2.69, 2.69, 2.69, 2.69, 2.69, 2.69, 2.69, 2.69, 2.69, 2.69, 2.69, 2.69]}, "next_atom_beyond_those_A": 3.8, "Voronoi_volume_A3": 13.7}, "nearest_atom_to_that_site_now_A": 2.64, "Ru_to_that_A": 4.65, "over_the_lowest_form_eV": {"r²SCAN": 0.05}}, {"form": "D", "Ru": {"neighbours_A": {"Rh": [2.63, 2.64, 2.64, 2.64, 2.66, 2.66, 2.66, 2.68, 2.68, 2.68, 2.68]}, "next_atom_beyond_those_A": 3.76, "Voronoi_volume_A3": 14.3, "from_the_nearest_Rh_site_A": 0.01, "Bader_charge_e": 0.25}, "emptiest_Rh_site_before_it_was_emptied": {"neighbours_A": {"Rh": [2.69, 2.69, 2.69, 2.69, 2.69, 2.69, 2.69, 2.69, 2.69, 2.69, 2.69, 2.69]}, "next_atom_beyond_those_A": 3.8, "Voronoi_volume_A3": 13.7}, "nearest_atom_to_that_site_now_A": 2.63, "Ru_to_that_A": 2.67, "over_the_lowest_form_eV": {"r²SCAN": 0.08}}], "lowest_form_over_the_lowest_state_of_Ru_here_eV": {"r²SCAN": 1.79, "PBEsol": 2.03, "RPBE": 1.68}, "main_hops": [{"hop": 1, "between_forms": ["D", "D"], "atoms_that_move_A": [["Ru", 2.66]], "Ru_at_the_top": {"neighbours_A": {"Rh": [2.44, 2.44, 2.44, 2.44, 2.88, 2.89, 2.9, 2.9]}, "next_atom_beyond_those_A": 3.53, "Voronoi_volume_A3": 17.0, "Bader_charge_e": 0.4, "moment_muB": 1.63}, "top_over_its_two_ends_eV": {"r²SCAN": [2.04, 2.04]}, "top_over_the_lowest_form_eV": {"r²SCAN": 2.12}}], "lowest_route_in_any_direction": {"hops_in_a_repeat": 4, "repeat_A": 2.69, "highest_hop": 1, "migration_barrier_eV": {"r²SCAN": 2.12, "PBEsol": 2.41, "RPBE": 2.08}}}, {"defect": "Ru as an interstitial, or on a site beside an interstitial Rh atom", "not_calculated": "The learned potential put this defect's forms, and any routes that it found, over 1 eV above another's."}], "at_the_boundary": [{"defect": "Ru on a site", "searched": {"PET-MAD": {"starts": 15, "forms": 3}, "r²SCAN": {"forms": 3}}, "forms": [{"form": "A", "Ru": {"height_A": 0.0, "neighbours_A": {"Rh": [2.67, 2.67, 2.67, 2.67, 2.67, 2.67, 2.68, 2.68, 2.68, 2.68, 2.68, 2.68]}, "next_atom_beyond_those_A": 3.81, "Voronoi_volume_A3": 13.5, "from_the_nearest_Rh_site_A": 0.01, "Bader_charge_e": 0.23}, "over_the_lowest_form_eV": {"r²SCAN": 0.0}}, {"form": "B", "Ru": {"height_A": 4.39, "neighbours_A": {"Rh": [2.67, 2.67, 2.67, 2.67, 2.67, 2.67, 2.67, 2.67, 2.67, 2.68, 2.68, 2.68]}, "next_atom_beyond_those_A": 3.8, "Voronoi_volume_A3": 13.5, "from_the_nearest_Rh_site_A": 0.0, "Bader_charge_e": 0.24}, "over_the_lowest_form_eV": {"r²SCAN": 0.03}}], "lowest_form_over_the_lowest_state_of_Ru_here_eV": {"r²SCAN": 0.0, "PBEsol": 0.0, "RPBE": 0.0}}, {"defect": "Ru in place of Rh, with one Rh vacancy", "searched": {"PET-MAD": {"starts": 59, "forms": 27, "paths": 27}, "r²SCAN": {"forms": 8, "paths": 3}}, "forms": [{"form": "A", "Ru": {"height_A": 0.0, "neighbours_A": {"Rh": [2.66, 2.66, 2.66, 2.66, 2.66, 2.67, 2.68, 2.68, 2.68, 2.71, 2.71, 2.71]}, "next_atom_beyond_those_A": 3.81, "Voronoi_volume_A3": 13.6, "from_the_nearest_Rh_site_A": 0.01, "Bader_charge_e": 0.26}, "emptiest_Rh_site_before_it_was_emptied": {"height_A": 0.0, "neighbours_A": {"Rh": [2.69, 2.69, 2.69, 2.69, 2.69, 2.69, 2.69, 2.69, 2.69, 2.69, 2.69, 2.69]}, "next_atom_beyond_those_A": 3.8, "Voronoi_volume_A3": 13.8}, "nearest_atom_to_that_site_now_A": 2.64, "Ru_to_that_A": 5.37, "over_the_lowest_form_eV": {"r²SCAN": 0.0}}, {"form": "B", "Ru": {"height_A": 2.17, "neighbours_A": {"Rh": [2.65, 2.65, 2.65, 2.65, 2.67, 2.67, 2.67, 2.67, 2.68, 2.69, 2.69, 2.69]}, "next_atom_beyond_those_A": 3.8, "Voronoi_volume_A3": 13.5, "from_the_nearest_Rh_site_A": 0.04, "Bader_charge_e": 0.24}, "emptiest_Rh_site_before_it_was_emptied": {"height_A": 0.0, "neighbours_A": {"Rh": [2.69, 2.69, 2.69, 2.69, 2.69, 2.69, 2.69, 2.69, 2.69, 2.69, 2.69, 2.69]}, "next_atom_beyond_those_A": 3.8, "Voronoi_volume_A3": 13.8}, "nearest_atom_to_that_site_now_A": 2.64, "Ru_to_that_A": 3.77, "over_the_lowest_form_eV": {"r²SCAN": 0.04}}, {"form": "C", "Ru": {"height_A": 2.19, "neighbours_A": {"Rh": [2.67, 2.67, 2.67, 2.67, 2.67, 2.67, 2.67, 2.67, 2.68, 2.72, 2.72, 2.72]}, "next_atom_beyond_those_A": 3.79, "Voronoi_volume_A3": 13.6, "from_the_nearest_Rh_site_A": 0.01, "Bader_charge_e": 0.28}, "emptiest_Rh_site_before_it_was_emptied": {"height_A": 2.2, "neighbours_A": {"Rh": [2.68, 2.68, 2.68, 2.69, 2.69, 2.69, 2.69, 2.69, 2.69, 2.69, 2.69, 2.69]}, "next_atom_beyond_those_A": 3.8, "Voronoi_volume_A3": 13.7}, "nearest_atom_to_that_site_now_A": 2.63, "Ru_to_that_A": 5.37, "over_the_lowest_form_eV": {"r²SCAN": 0.06}}, {"form": "D", "Ru": {"height_A": 0.0, "neighbours_A": {"Rh": [2.63, 2.63, 2.64, 2.65, 2.65, 2.66, 2.67, 2.68, 2.68, 2.68, 2.7]}, "next_atom_beyond_those_A": 3.76, "Voronoi_volume_A3": 14.3, "from_the_nearest_Rh_site_A": 0.02, "Bader_charge_e": 0.23}, "emptiest_Rh_site_before_it_was_emptied": {"height_A": 0.0, "neighbours_A": {"Rh": [2.69, 2.69, 2.69, 2.69, 2.69, 2.69, 2.69, 2.69, 2.69, 2.69, 2.69, 2.69]}, "next_atom_beyond_those_A": 3.8, "Voronoi_volume_A3": 13.8}, "nearest_atom_to_that_site_now_A": 2.62, "Ru_to_that_A": 2.67, "over_the_lowest_form_eV": {"r²SCAN": 0.09}}], "lowest_form_over_the_lowest_state_of_Ru_here_eV": {"r²SCAN": 1.58, "PBEsol": 1.81, "RPBE": 1.49}, "main_hops": [{"hop": 1, "between_forms": ["D", "D"], "atoms_that_move_A": [["Ru", 2.66]], "Ru_at_the_top": {"height_A": 0.0, "neighbours_A": {"Rh": [2.36, 2.46, 2.46, 2.5, 2.82, 2.82, 2.83, 2.83]}, "next_atom_beyond_those_A": 3.43, "Voronoi_volume_A3": 16.7, "Bader_charge_e": 0.37, "moment_muB": 1.36}, "top_over_its_two_ends_eV": {"r²SCAN": [1.8, 1.8]}, "top_over_the_lowest_form_eV": {"r²SCAN": 1.89}}, {"hop": 2, "between_forms": ["one that isn't listed", "D"], "atoms_that_move_A": [["Rh", 2.56]], "Rh_at_the_top": {"height_A": 1.01, "neighbours_A": {"Ru": [2.42], "Rh": [2.47, 2.48, 2.52]}, "next_atom_beyond_those_A": 2.8, "Voronoi_volume_A3": 17.1, "Bader_charge_e": 0.06}, "top_over_the_lowest_form_eV": {"r²SCAN": 1.89}}, {"hop": 3, "between_forms": ["one that isn't listed", "one that isn't listed"], "atoms_that_move_A": [["Rh", 2.55]], "Rh_at_the_top": {"height_A": 2.15, "neighbours_A": {"Ru": [2.43], "Rh": [2.45, 2.45, 2.5, 2.82, 2.82, 2.92, 2.93]}, "next_atom_beyond_those_A": 3.5, "Voronoi_volume_A3": 17.0, "Bader_charge_e": 0.06}, "top_over_the_lowest_form_eV": {"r²SCAN": 1.94}}], "lowest_route_along_[1-10]": {"hops_in_a_repeat": 4, "repeat_A": {"[1-10]": 1.34, "[11-2]": 2.33}, "highest_hop": 3, "migration_barrier_eV": {"r²SCAN": 1.94, "PBEsol": 2.11, "RPBE": 1.81}}, "lowest_route_along_[11-2]": {"hops_in_a_repeat": 4, "repeat_A": {"[1-10]": 1.34, "[11-2]": 2.33}, "highest_hop": 3, "migration_barrier_eV": {"r²SCAN": 1.94, "PBEsol": 2.11, "RPBE": 1.81}}}, {"defect": "Ru as an interstitial, or on a site beside an interstitial Rh atom", "not_calculated": "The learned potential put this defect's forms, and any routes that it found, over 1 eV above another's."}], "result": {"in the perfect crystal": {"carried_in_r²SCAN_by": "Ru in place of Rh, with one Rh vacancy", "activation_energy_eV": {"r²SCAN": 3.91, "PBEsol": 4.44, "RPBE": 3.76}}, "along [1-10]": {"carried_in_r²SCAN_by": "Ru in place of Rh, with one Rh vacancy", "activation_energy_eV": {"r²SCAN": 3.52, "PBEsol": 3.92, "RPBE": 3.29}}, "along [11-2]": {"carried_in_r²SCAN_by": "Ru in place of Rh, with one Rh vacancy", "activation_energy_eV": {"r²SCAN": 3.52, "PBEsol": 3.92, "RPBE": 3.29}}, "segregation_energy_eV_negative_if_bound": {"r²SCAN": -0.02, "PBEsol": -0.02, "RPBE": -0.02}, "easiest_top_over_the_lowest_state_in_the_perfect_crystal_eV": {"r²SCAN": 3.5, "PBEsol": 3.9, "RPBE": 3.27}, "easiest_direction_less_the_perfect_crystal_eV": {"r²SCAN": -0.39, "PBEsol": -0.52, "RPBE": -0.46}, "agreement": "The methods agree on the sign. In r²SCAN, PBEsol and RPBE the activation energy is lower along the boundary. They span 0.13 eV, or 25% of the largest.", "with_the_segregation_energy_counted": {"about": "That difference plus the segregation energy is the change in the activation energy of the flux of Ru, while it's dilute and in equilibrium with the perfect crystal. A strongly bound one soon fills its sites, and then gains less.", "easiest_direction_less_the_perfect_crystal_eV": {"r²SCAN": -0.42, "PBEsol": -0.54, "RPBE": -0.48}, "agreement": "The methods agree on the sign. In r²SCAN, PBEsol and RPBE that flux has a lower activation energy along the boundary. They span 0.12 eV, or 22% of the largest."}, "second_code": "On the same structures and the relaxations' k-points, r²SCAN gives the easiest route a migration barrier of 1.97 eV in our DFT code and 1.96 eV in VASP, 0% apart.", "log10_rates": {"about": "The common logarithm of (kT/h) exp(−E/kT), per second, with that activation energy as E. The prefactor is assumed, and entropies and correlation are left out, so it may be off by a few powers of ten.", "at_100_C": {"easiest direction": {"r²SCAN": -34.7, "PBEsol": -40.1, "RPBE": -31.5, "spread": 8.6}, "perfect crystal": {"r²SCAN": -39.9, "PBEsol": -47.1, "RPBE": -37.9, "spread": 9.2}}, "at_400_C": {"easiest direction": {"r²SCAN": -13.2, "PBEsol": -16.2, "RPBE": -11.5, "spread": 4.7}, "perfect crystal": {"r²SCAN": -16.1, "PBEsol": -20.1, "RPBE": -15.0, "spread": 5.1}}}}, "structures": {"of": "Ru in place of Rh, with one Rh vacancy, at the boundary, relaxed in r²SCAN", "cell_A": [[8.0623, 4.6548, 0.0], [-8.0623, 4.6548, 0.0], [0.0, 0.0, 26.3366]], "boundary_at_z_A": 13.17, "symbols": "Rh Rh Rh Rh Rh Rh Rh Rh Rh Rh Rh Rh Rh Rh Rh Rh Rh Rh Rh Rh Rh Rh Rh Rh Rh Rh Rh Rh Rh Rh Rh Rh Rh Rh Rh Rh Rh Rh Rh Rh Rh Rh Rh Rh Rh Rh Rh Rh Rh Rh Rh Rh Rh Rh Rh Rh Rh Rh Rh Rh Rh Rh Rh Rh Rh Rh Rh Rh Rh Rh Rh Rh Rh Rh Rh Rh Rh Rh Rh Rh Rh Rh Rh Rh Rh Rh Rh Rh Rh Rh Rh Rh Rh Rh Rh Rh Rh Rh Rh Rh Rh Rh Rh Rh Rh Rh Rh Rh Rh Rh Rh Rh Rh Rh Rh Rh Rh Rh Rh Rh Rh Rh Rh Rh Rh Rh Rh Rh Rh Rh Rh Rh Rh Rh Rh Rh Rh Rh Rh Rh Rh Rh Ru", "lowest_form_A": [[-3.36, 5.82, 0.0], [-2.02, 3.49, 0.0], [-0.67, 5.82, 0.0], [0.67, 8.15, 0.0], [0.67, 3.49, 0.0], [2.02, 5.82, 0.0], [3.36, 8.15, 0.0], [2.02, 1.16, 0.0], [3.36, 3.49, 0.0], [4.7, 5.82, 0.0], [6.05, 3.49, 0.0], [7.39, 5.82, 0.0], [-4.7, 5.04, 2.21], [-2.02, 6.59, 4.4], [-3.36, 5.82, 6.6], [-4.71, 5.04, 8.8], [-2.03, 6.59, 11.0], [-2.03, 6.59, 15.34], [-4.71, 5.04, 17.54], [-3.36, 5.82, 19.74], [-2.02, 6.59, 21.94], [-4.7, 5.04, 24.13], [-3.36, 2.71, 2.2], [-0.68, 4.26, 4.4], [-2.02, 3.49, 6.6], [-3.36, 2.71, 8.79], [-0.66, 4.27, 10.98], [-2.02, 3.5, 13.17], [-0.66, 4.27, 15.35], [-3.37, 2.71, 17.55], [-2.03, 3.49, 19.73], [-0.68, 4.26, 21.94], [-3.36, 2.71, 24.13], [-2.02, 5.04, 2.21], [0.67, 6.59, 4.39], [-0.68, 5.82, 6.59], [-2.02, 5.04, 8.8], [0.69, 6.58, 11.01], [-0.65, 5.81, 13.17], [0.69, 6.58, 15.33], [-2.02, 5.04, 17.54], [-0.68, 5.82, 19.74], [0.67, 6.59, 21.94], [-2.02, 5.04, 24.13], [-0.67, 7.37, 2.2], [2.01, 8.92, 4.4], [0.67, 8.14, 6.59], [-0.67, 7.37, 8.79], [2.0, 8.9, 10.98], [0.68, 8.11, 13.17], [2.0, 8.9, 15.35], [-0.67, 7.37, 17.55], [0.67, 8.14, 19.75], [2.01, 8.92, 21.94], [-0.67, 7.37, 24.13], [-0.67, 2.71, 2.2], [2.01, 4.26, 4.39], [0.66, 3.49, 6.59], [-0.67, 2.71, 8.79], [2.01, 4.29, 11.01], [0.68, 3.52, 13.17], [2.01, 4.29, 15.33], [-0.67, 2.71, 17.54], [0.67, 3.49, 19.75], [2.01, 4.27, 21.94], [-0.68, 2.71, 24.13], [0.67, 5.04, 2.2], [3.36, 6.59, 4.39], [2.01, 5.82, 6.6], [0.67, 5.04, 8.8], [3.34, 6.58, 11.01], [3.33, 6.58, 15.33], [0.67, 5.04, 17.54], [2.01, 5.82, 19.74], [3.36, 6.59, 21.94], [0.67, 5.04, 24.14], [2.01, 7.37, 2.2], [4.7, 8.92, 4.4], [3.36, 8.14, 6.59], [2.01, 7.36, 8.79], [4.7, 8.92, 11.0], [3.34, 8.12, 13.17], [4.7, 8.92, 15.34], [2.01, 7.36, 17.54], [3.36, 8.14, 19.74], [4.7, 8.92, 21.94], [2.01, 7.37, 24.13], [0.67, 0.39, 2.2], [3.36, 1.94, 4.4], [2.01, 1.17, 6.6], [0.67, 0.38, 8.79], [3.36, 1.93, 11.0], [2.02, 1.16, 13.17], [3.36, 1.93, 15.34], [0.67, 0.38, 17.54], [2.01, 1.17, 19.73], [3.36, 1.94, 21.94], [0.67, 0.39, 24.13], [2.01, 2.71, 2.2], [4.7, 4.26, 4.4], [3.36, 3.49, 6.59], [2.01, 2.72, 8.79], [4.68, 4.28, 10.98], [3.34, 3.51, 13.17], [4.68, 4.28, 15.35], [2.01, 2.72, 17.55], [3.36, 3.49, 19.74], [4.7, 4.26, 21.94], [2.01, 2.71, 24.13], [3.36, 5.04, 2.2], [6.04, 6.59, 4.4], [4.7, 5.81, 6.59], [3.35, 5.04, 8.79], [6.04, 6.6, 10.98], [4.66, 5.81, 13.17], [6.04, 6.6, 15.35], [3.35, 5.04, 17.54], [4.7, 5.81, 19.75], [6.04, 6.59, 21.94], [3.36, 5.04, 24.13], [4.7, 2.71, 2.21], [7.39, 4.26, 4.39], [6.05, 3.48, 6.6], [4.7, 2.71, 8.8], [7.38, 4.26, 10.98], [6.03, 3.48, 13.17], [7.38, 4.26, 15.35], [4.7, 2.71, 17.54], [6.05, 3.48, 19.73], [7.39, 4.26, 21.94], [4.7, 2.71, 24.13], [6.04, 5.04, 2.2], [8.73, 6.59, 4.39], [7.39, 5.82, 6.59], [6.04, 5.04, 8.79], [8.74, 6.59, 10.98], [7.38, 5.81, 13.17], [8.74, 6.59, 15.35], [6.04, 5.04, 17.54], [7.39, 5.82, 19.74], [8.73, 6.59, 21.94], [6.04, 5.04, 24.13], [-3.37, 5.82, 13.17]], "top_of_the_easiest_route_A": [[-3.36, 5.82, 0.0], [-2.02, 3.49, 0.0], [-0.67, 5.82, 0.0], [0.67, 8.15, 0.0], [0.67, 3.49, 0.0], [2.02, 5.82, 0.0], [3.36, 8.15, 0.0], [2.02, 1.16, 0.0], [3.36, 3.49, 0.0], [4.7, 5.82, 0.0], [6.05, 3.49, 0.0], [7.39, 5.82, 0.0], [-4.7, 5.04, 2.2], [-2.0, 6.58, 4.39], [-3.34, 5.8, 6.59], [-4.62, 5.02, 8.87], [-2.07, 6.61, 15.34], [-4.74, 5.06, 17.56], [-3.39, 5.83, 19.75], [-2.04, 6.6, 21.94], [-4.72, 5.05, 24.13], [-3.35, 2.71, 2.2], [-0.65, 4.25, 4.38], [-2.0, 3.46, 6.56], [-3.33, 2.7, 8.8], [-0.56, 4.2, 10.9], [-2.11, 3.56, 13.06], [-0.72, 4.29, 15.33], [-3.4, 2.73, 17.55], [-2.05, 3.51, 19.74], [-0.69, 4.28, 21.94], [-3.37, 2.72, 24.14], [-2.01, 5.04, 2.2], [0.69, 6.58, 4.39], [-0.64, 5.81, 6.56], [-1.93, 4.99, 8.67], [0.63, 6.61, 10.96], [-0.79, 5.85, 13.06], [0.62, 6.61, 15.35], [-2.06, 5.06, 17.55], [-0.7, 5.83, 19.74], [0.65, 6.6, 21.95], [-2.03, 5.05, 24.14], [-0.66, 7.36, 2.2], [2.03, 8.91, 4.4], [0.69, 8.13, 6.6], [-0.65, 7.35, 8.8], [2.05, 8.9, 10.98], [0.62, 8.15, 13.16], [1.96, 8.93, 15.36], [-0.71, 7.39, 17.55], [0.64, 8.16, 19.75], [1.99, 8.93, 21.94], [-0.68, 7.38, 24.13], [-0.66, 2.7, 2.2], [2.04, 4.25, 4.4], [0.69, 3.47, 6.59], [-0.66, 2.67, 8.77], [2.03, 4.29, 10.97], [0.63, 3.51, 13.16], [1.96, 4.29, 15.36], [-0.72, 2.74, 17.54], [0.64, 3.51, 19.75], [1.99, 4.28, 21.94], [-0.68, 2.72, 24.14], [0.69, 5.04, 2.2], [3.38, 6.59, 4.39], [2.04, 5.81, 6.59], [0.72, 5.05, 8.77], [3.37, 6.62, 10.97], [1.96, 5.84, 13.17], [3.31, 6.62, 15.36], [0.62, 5.06, 17.54], [1.98, 5.83, 19.74], [3.34, 6.6, 21.95], [0.66, 5.05, 24.14], [2.03, 7.36, 2.2], [4.72, 8.91, 4.39], [3.39, 8.14, 6.6], [2.06, 7.36, 8.8], [5.38, 10.07, 11.02], [3.34, 8.18, 13.15], [4.65, 8.95, 15.34], [1.97, 7.38, 17.55], [3.33, 8.16, 19.75], [4.68, 8.93, 21.94], [2.0, 7.38, 24.14], [0.68, 0.38, 2.2], [3.38, 1.93, 4.39], [2.05, 1.15, 6.6], [0.71, 0.36, 8.79], [3.26, 1.99, 11.03], [1.98, 1.16, 13.18], [3.3, 1.97, 15.39], [0.63, 0.4, 17.54], [1.98, 1.18, 19.75], [3.34, 1.95, 21.95], [0.66, 0.39, 24.13], [2.03, 2.71, 2.2], [4.72, 4.26, 4.4], [3.39, 3.46, 6.6], [2.03, 2.7, 8.79], [4.73, 4.24, 10.98], [3.33, 3.51, 13.18], [4.66, 4.3, 15.36], [1.96, 2.74, 17.57], [3.33, 3.5, 19.75], [4.68, 4.28, 21.94], [2.0, 2.72, 24.13], [3.37, 5.04, 2.2], [6.06, 6.58, 4.39], [4.72, 5.8, 6.6], [3.4, 5.01, 8.79], [6.01, 6.61, 10.96], [4.67, 5.85, 13.16], [6.0, 6.63, 15.35], [3.32, 5.06, 17.54], [4.67, 5.83, 19.75], [6.02, 6.6, 21.95], [3.34, 5.05, 24.13], [4.71, 2.71, 2.2], [7.4, 4.25, 4.39], [6.06, 3.47, 6.6], [4.76, 2.65, 8.87], [7.37, 4.23, 10.98], [6.0, 3.48, 13.14], [7.34, 4.29, 15.36], [4.66, 2.73, 17.56], [6.02, 3.51, 19.74], [7.37, 4.28, 21.95], [4.69, 2.72, 24.13], [6.06, 5.03, 2.2], [8.76, 6.58, 4.4], [7.41, 5.79, 6.59], [6.07, 5.0, 8.8], [8.71, 6.56, 10.97], [7.34, 5.84, 13.17], [8.68, 6.62, 15.36], [6.01, 5.06, 17.55], [7.36, 5.84, 19.74], [8.71, 6.6, 21.94], [6.03, 5.05, 24.13], [-3.44, 5.86, 13.29]]}, "notes_on_the_results": {"doubts": ["For Ru in place of Rh, with one Rh vacancy, in the perfect crystal: the final single point at its highest point in any direction is magnetic, which lowers it by 0.15 eV in r²SCAN, and it wasn't relaxed in that state."]}, "run_times": ["search for forms and paths on the learned potential PET-MAD, 11 runs (107 to 144 atoms): 2 to 3,655 s each on 8 vCPUs (AMD EPYC, Intel Xeon).", "search for forms and paths on the learned potential PET-MAD, 2 runs (143 to 145 atoms): 180 to 5,675 s each on 16 vCPUs (Intel Xeon).", "force constants on the learned potential PET-MAD, from which DFT's optimiser starts, 7 runs (143 to 144 atoms): 40 to 163 s each on 8 vCPUs (AMD EPYC, Intel Xeon).", "r²SCAN relaxations of forms, paths and saddles in our DFT code, 7 runs (143 to 144 atoms): 13 to 62 s each on one H100.", "r²SCAN single point, with a search for lower electronic states, in our DFT code, 9 runs (143 to 144 atoms): 57 to 71 s each on one H100.", "PBEsol stresses of the perfect crystal, for its lattice, in our DFT code (1 atoms): 6 s on 16 vCPUs (AMD EPYC).", "PBEsol single point, with a search for lower electronic states, in our DFT code, 6 runs (143 to 144 atoms): 27 to 42 s each on one H100.", "RPBE stresses of the perfect crystal, for its lattice, in our DFT code (1 atoms): 5 s on 16 vCPUs (AMD EPYC).", "RPBE single point, with a search for lower electronic states, in our DFT code, 6 runs (143 to 144 atoms): 29 to 38 s each on one H100.", "r²SCAN single point, with a search for lower electronic states, in our DFT code, 2 runs (108 to 144 atoms): 39 to 54 s each on one H200.", "PBEsol single point, with a search for lower electronic states, in our DFT code (144 atoms): 29 s on one H200.", "RPBE single point, with a search for lower electronic states, in our DFT code (144 atoms): 31 s on one H200.", "r²SCAN relaxations of forms, paths and saddles in our DFT code, 6 runs (107 to 108 atoms): 170 to 867 s each on 8 vCPUs (AMD EPYC, Intel Xeon).", "r²SCAN single point, with a search for lower electronic states, in our DFT code, 6 runs (107 to 108 atoms): 379 to 573 s each on 16 vCPUs (AMD EPYC, Intel Xeon).", "PBEsol single point, with a search for lower electronic states, in our DFT code, 5 runs (107 to 108 atoms): 139 to 651 s each on 8 vCPUs (AMD EPYC, Intel Xeon).", "RPBE single point, with a search for lower electronic states, in our DFT code, 5 runs (107 to 108 atoms): 259 to 715 s each on 8 vCPUs (AMD EPYC, Intel Xeon)."]}